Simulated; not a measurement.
{"formula": "Y3Mn2Ru4", "space_group": "P-1", "property": "magnetic ground state among collinear orders", "method": {"name": "r²SCAN", "program": "dft", "known_error": "On metals of V to Ni other than oxides and halides in our tests, it told rightly whether a magnet has a net moment or is an antiferromagnet in 82 of 96, made strong magnets' net moments 14% too large on average, and gave moments to 13 of 22 that have no magnetic order. Its competing phases and elements may have used any of our builds. Put on one zero, their energies agreed within 0.13 meV per atom in nine of ten, but about one magnetic run in fifty ended in another state."}, "notes": ["The moments are spins alone, and a site's is that within a sphere whose radius is about 0.4 of its atom's shortest bond.", "A label such as Y1 counts that element's sites, in the structure's order.", "Moments that are too large can reverse the polarisation's sign, as they do in iron.", "In our tests r²SCAN made most magnetic metals' net moments too large, a few by over half. A weak moment can be several times too large, and even a large one may not be real."], "caution": "Some of these results are doubtful; see the notes after them.", "structure": {"cell": {"a": 5.302, "b": 5.286, "c": 13.176, "alpha": 89.09, "beta": 89.55, "gamma": 60.94}, "sites": [["Y", "2i", 0.1658, 0.1646, 0.4602], ["Y", "2i", 0.1651, 0.1655, 0.213], ["Y", "2i", 0.4916, 0.5018, 0.1302], ["Mn", "1a", 0, 0, 0], ["Mn", "1c", 0, 0.5, 0], ["Mn", "2i", 0.3323, 0.3374, 0.6657], ["Ru", "1d", 0.5, 0, 0], ["Ru", "1h", 0.5, 0.5, 0.5], ["Ru", "2i", 0.1671, 0.665, 0.3353], ["Ru", "2i", 0.1744, 0.1685, 0.8354], ["Ru", "2i", 0.3287, 0.8414, 0.6672]], "relaxed_in": "r²SCAN", "starting_structure": "a guess, made by putting other elements into another crystal's structure, and relaxing or resizing it with learned potentials"}, "values": {"magnetic_order": "ferrimagnetic", "kind_of_order_is_decided_in_this_method": true, "net_moment_μB_per_formula_unit": 2.11, "magnetisation_T": 0.15, "site_moments_μB": {"Y1": -0.06, "Y2": -0.04, "Mn1": 3.65, "Mn2": -3.66, "Mn3": 3.56, "Ru1": -0.22, "Ru2": -0.35, "Ru3": -0.34, "Ru4": -0.27, "Ru5": -0.38}, "spin_polarisation_at_fermi_level_percent": -13, "list_of_orders": [{"order": "the ground state's order (spins opposed in all of the Mn1–Mn2 pairs at 2.68 Å, all of the Mn2–Mn3 pairs at 4.63 Å and none of the Mn3–Mn3 pairs at 5.26 Å)", "energy_meV_per_magnetic_atom": -65}, {"order": "spins opposed in all of the Mn1–Mn2 pairs at 2.68 Å, none of the Mn2–Mn3 pairs at 4.63 Å and none of the Mn3–Mn3 pairs at 5.26 Å", "energy_meV_per_magnetic_atom": -24}, {"order": "spins opposed in all of the Mn1–Mn2 pairs at 2.68 Å, all of the Mn2–Mn3 pairs at 4.63 Å and all of the Mn3–Mn3 pairs at 5.26 Å", "energy_meV_per_magnetic_atom": -21}, {"order": "parallel spins", "energy_meV_per_magnetic_atom": 0}]}, "ground_state": {"method": "r²SCAN", "program": "dft", "energy_above_hull_meV_per_atom": 0}, "notes_on_the_results": {"notes": ["By their coarse meshes of k-points, the list's energies can be several meV off.", "The polarisation is averaged over about 0.1 eV, and is negative since it favours the minority spin.", "Spins are opposed in all of the Mn1–Mn2 pairs at 2.64 Å.", "This is the lowest state found from 21 collinear starts. The list's distances and energies, per Mn, are from rougher runs with fewer k-points, on the structure relaxed from parallel spins. With the two compared states relaxed and with the full k-points, this state lies 72 meV per Mn below parallel spins. The list leaves out further states, from −7.8 up."]}}